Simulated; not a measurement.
{"reaction": "Cu(dmap)2 + Al(CH3)2Cl → Cu(dmap)Cl + Al(dmap)(CH3)2", "what": "Exchange of ligands in the gas: dmap on Cu changes places with Cl on the Al of Al(CH3)2Cl.", "abbreviations": {"dmap": "1-dimethylamino-2-propoxide, C5H12NO"}, "about": "One reaction of two uncharged molecules in the gas. The first is a precursor for atomic layer or chemical vapour deposition, a fragment of one or the product of its earlier exchanges, and the other a co-reactant, etchant, by-product or radical that it may meet. Such reactions run where doses overlap, and are only analogues of those on a surface. The reaction was listed by rule, so the same pair may react faster in another way, and its molecules may never have been made. Each is taken as a monomer, though some, such as BH3 and many of Al's, dimerise. Formulas show which atoms are joined, and no multiple bonds.", "method": {"program": "PySCF 2.15.1, in Gaussian basis sets with density fitting. Elements beyond Kr have scalar-relativistic core potentials, and lighter ones no relativity.", "search": "The learned potential OrbMol-v2 searched each molecule's shapes, conformers and spins. It sought the path from random guesses with the bonds half made, and by drawing the free molecules together, and followed each saddle down on both sides. Isomers of one complex are taken to interconvert freely.", "structures": "The lowest few forms of each molecule and the lowest path's saddles were relaxed in ωB97X-D3(BJ), in def2-TZVP with def2-SVP on C and H. So were that path's intermediates, and the reactants' complex and the deepest one where the potential binds them by over 34 kJ/mol, in one whole spin. That functional also gave the harmonic vibrations (by finite differences), the dipoles, the Mayer bond orders and the Hirshfeld charges, whose free atoms are spherical, spin-restricted Hartree–Fock ones.", "energies": "Single points on those structures in def2-TZVPD, with no counterpoise correction. ωB97M-V is the main method, and each molecule has the spin that is lowest in it. Open shells are unrestricted, and so is a singlet saddle, pair's complex or molecule with a partly filled d shell, where ωB97X-D3(BJ) finds that lower. Those states were tested for stability only in that functional, from which the others start. The d⁰ molecules of Cr, Ru and Os were tested too, unless a doubt says otherwise, but are taken as open shells only where all four functionals prefer that by 8 kJ/mol or more, since exact exchange favours it. Other singlet molecules are restricted and untested. r²SCAN has no exact exchange, and usually puts barriers too low. Spin–orbit coupling is left out, but for the levels of free O, OH and halogen atoms, which are from separate first-order PBE0 runs in our DFT code.", "thermal_terms": "Ideal gases at 1 bar, of rigid rotors with unscaled harmonic vibrations, each in one conformer. The entropy of modes under about 100 cm⁻¹ is damped by Grimme's formula. All the methods share these terms.", "rates": "Transition-state theory from the free reactants over each saddle, with Eckart's tunnelling. That is in series with their meeting, as hard spheres 5 Å across, and with the products' parting, by detailed balance with such a meeting (or for a single product, with its falling apart at kT/h). They're forward rates, in the limit of high pressure, with any complex in a steady state. An error of 10 kJ/mol changes one eightfold at 300 °C. The shared entropies' error can be tenfold too, and isn't in the spread."}, "known_errors": ["Against measurements on small molecules, ωB97M-V missed three of our five marks. Its reaction enthalpies are off by 7 kJ/mol on average (8%) in 27 cases with no transition metal, which passed, and by 20 (24%) in 14 with one, which missed. Its 16 rates of abstraction are off threefold on average, which passed. Its 12 other rates are off twentyfold, and their changes between like cases by 106%, which missed. The worst are its only two of transition metals: Ti(NMe2)4 with NH3 is ten million times too slow, for no known reason, and Fe(CO)4 with H2, which changes spin, 20,000 times too fast. Its 20 activation energies are off by 7 kJ/mol (42%), which missed. In that order CCSD(T), which lacks that Ti case, is off by 6%, 16%, elevenfold, eightfold and 21%. Four more cases have no calculated rate. Nearly all the rates are of silanes and germanes, and none is of Mo, W, Ru, Rh or Ir, nor of an exchange between centres, a silylation, an addition to an oxo or a transfer of O.", "In 47 random cases with a rate, most of them small, a separate search from other random starts gave one over ten times higher in 1 (2%), by 300,000 times, and over ten times lower in 2.", "DFT refines only the potential's lowest saddle for a stage, unless that fails. "], "molecules": {"Cu(dmap)2": {"spin": "doublet", "reacting_bonds": ["Cu–O 1.88 Å, order 0.75; summed over that group's 2 donor atoms, 1.17"], "charges_e": ["Cu +0.57"], "dipole_D": 0.18, "symmetry_number": 2}, "Al(CH3)2Cl": {"spin": "singlet", "reacting_bonds": ["Al–Cl 2.11 Å, order 1.14"], "charges_e": ["Al +0.58"], "dipole_D": 2.18, "symmetry_number": 2}, "Cu(dmap)Cl": {"spin": "doublet", "reacting_bonds": ["Cu–Cl 2.14 Å, order 0.95"], "charges_e": ["Cu +0.57"], "dipole_D": 6.27, "symmetry_number": 1}, "Al(dmap)(CH3)2": {"spin": "singlet", "reacting_bonds": ["Al–O 1.76 Å, order 0.96; summed over that group's 2 donor atoms, 1.43"], "charges_e": ["Al +0.46"], "dipole_D": 5.09, "symmetry_number": 1}}, "reaction_enthalpy_at_298_K_kJ_mol": {"ωB97M-V": -66.8, "PW6B95-D3(BJ)": -70.5, "PBE0-D3(BJ)": -68.6, "r²SCAN-D4": -63.4, "range": "7.1 kJ/mol, 11% of their mean size", "signs": "agree"}, "of_which_zero_point_kJ_mol": 4.1, "reaction_entropy_at_298_K_J_mol_K": 6.8, "ωB97M-V_reaction_free_energy_at_1_bar_kJ_mol": {"100 °C": -70.0, "200 °C": -71.7, "300 °C": -73.6, "400 °C": -75.6}, "paths": [{"whole_spin": "doublet", "tries": 176, "path": "The lowest that one search found. A lower one may exist.", "another_search": "Those tries were in two searches, and the other's path is 0.8 powers of ten slower at 300 °C in ωB97M-V.", "stages": [{"saddle_between": "the reactants' complex and the products' complex, by descents in DFT", "imaginary_mode_cm-1": "108i", "enthalpy_over_the_free_reactants_at_298_K_kJ_mol": {"ωB97M-V": -98.6, "PW6B95-D3(BJ)": -108.6, "PBE0-D3(BJ)": -96.2, "r²SCAN-D4": -93.2, "range": "15.4 kJ/mol, 16% of their mean size", "signs": "agree"}, "of_which_zero_point_kJ_mol": 7.8, "entropy_at_298_K_J_mol_K": -210.7, "parting": ["Cu–O 1.98 Å, order 0.49", "Al–Cl 2.23 Å, order 0.84"], "forming": ["Cu–Cl 2.94 Å, order 0.17", "Al–O 1.80 Å, order 0.64; summed over that group's 2 donor atoms, 0.70"], "other_bonds_between_the_two": ["Cu–C 2.39 Å, order 0.33"], "charge_on_the_first_reactants_atoms_e": 0.32, "spin_on_them": 0.95, "structure_Å": "Cu 0.00 0.00 0.00; C 0.18 2.44 3.13; H -0.57 2.86 3.82; H 0.64 1.55 3.60; H 0.96 3.19 2.97; C -0.44 2.05 1.79; H -0.90 2.97 1.35; O 0.53 1.54 0.92; C -1.54 1.01 1.98; H -2.46 1.43 2.44; H -1.17 0.21 2.62; N -1.88 0.39 0.67; C -2.75 -0.78 0.86; H -2.92 -1.27 -0.11; H -3.72 -0.47 1.29; H -2.26 -1.50 1.52; C -2.53 1.36 -0.22; H -1.84 2.19 -0.45; H -2.82 0.87 -1.16; H -3.44 1.77 0.26; C 3.49 0.47 0.74; H 3.60 -0.32 1.50; H 2.78 1.21 1.11; H 4.48 0.94 0.58; C 2.99 -0.14 -0.56; H 3.72 -0.90 -0.91; O 1.76 -0.82 -0.36; C 2.80 0.90 -1.67; H 3.73 1.48 -1.82; H 2.02 1.59 -1.32; N 2.35 0.26 -2.91; C 1.67 1.21 -3.78; H 1.27 0.68 -4.66; H 0.83 1.68 -3.24; H 2.35 2.01 -4.13; C 3.46 -0.36 -3.62; H 3.96 -1.11 -3.00; H 3.08 -0.88 -4.52; H 4.22 0.39 -3.94; Al 0.88 -1.85 -1.54; C 1.74 -3.11 -2.76; H 2.79 -3.31 -2.47; H 1.75 -2.77 -3.80; H 1.21 -4.08 -2.72; C -0.64 -0.67 -2.20; H -1.64 -1.10 -2.04; H -0.72 0.43 -2.15; H -0.39 -0.84 -3.27; Cl -0.22 -2.93 0.08"}], "lowest_complexes_found": [{"what": "the products' complex", "enthalpy_over_the_free_reactants_at_298_K_kJ_mol": {"ωB97M-V": -241.6, "PW6B95-D3(BJ)": -244.3, "PBE0-D3(BJ)": -233.8, "r²SCAN-D4": -227.9, "range": "16.4 kJ/mol, 7% of their mean size", "signs": "agree"}, "entropy_at_298_K_J_mol_K": -213.1, "parting": ["Cu–O 1.93 Å, order 0.45", "Al–Cl 4.74 Å, order 0.00"], "forming": ["Cu–Cl 2.20 Å, order 0.87", "Al–O 1.85 Å, order 0.59; summed over that group's 2 donor atoms, 0.88"], "other_bonds_between_the_two": ["O–Al 1.94 Å, order 0.46"], "charge_on_the_first_reactants_atoms_e": 0.55, "spin_on_them": 0.92}, {"what": "the reactants' complex", "enthalpy_over_the_free_reactants_at_298_K_kJ_mol": {"ωB97M-V": -194.5, "PW6B95-D3(BJ)": -195.2, "PBE0-D3(BJ)": -189.6, "r²SCAN-D4": -186.3, "range": "8.9 kJ/mol, 5% of their mean size", "signs": "agree"}, "entropy_at_298_K_J_mol_K": -203.7, "parting": ["Cu–O 2.01 Å, order 0.43; summed over that group's 2 donor atoms, 0.85", "Al–Cl 2.23 Å, order 0.78"], "forming": ["Cu–Cl 2.65 Å, order 0.28", "Al–O 1.84 Å, order 0.61"], "charge_on_the_first_reactants_atoms_e": 0.32, "spin_on_them": 1.0}]}], "rates": {"°C": [100, 200, 300, 400], "log10_rate_constant_cm3_per_molecule_and_s": {"ωB97M-V": [-9.6, -9.5, -9.5, -9.7], "PW6B95-D3(BJ)": [-9.6, -9.5, -9.5, -9.5], "PBE0-D3(BJ)": [-9.6, -9.5, -9.5, -9.8], "r²SCAN-D4": [-9.6, -9.5, -9.5, -9.9], "range": [0.0, 0.0, 0.0, 0.4]}, "ωB97M-V_log10_chance_per_collision": [0.0, 0.0, 0.0, -0.2], "ωB97M-V_limited_at_300_°C_by": "the reactants' meeting, so this is only a ceiling, and the need to line up can make the real rate far lower", "ωB97M-V_tunnelling_factor_at_the_highest_saddle": [1.0, 1.0, 1.0, 1.0]}, "doubts": ["Some of these results are doubtful; see the notes after them."], "notes_on_the_results": {"doubts": ["Its highest saddle lies below the free reactants in electronic energy, where transition-state theory overstates the rate. No barrier was sought on the way into the complex before it.", "At 100 °C and 1 bar a complex's free energy in ωB97M-V is 92 kJ/mol under both the free reactants' and the products'. So once collisions have cooled it the pair can be held there, and the products may come far more slowly than this rate, which counts only free reactants."]}, "run_times": ["search over shapes, conformers and spins, with the learned potential OrbMol-v2, 2 runs (28 to 39 atoms): 110 to 197 s each on 16 vCPUs (AMD EPYC).", "ωB97X-D3(BJ) relaxations and vibrations, and single points in four functionals, in PySCF (39 atoms): 6,426 s on 32 vCPUs (AMD EPYC).", "search over shapes, conformers and spins, with the learned potential OrbMol-v2, 2 runs (10 to 21 atoms): 28 to 59 s each on 4 vCPUs (AMD EPYC).", "ωB97X-D3(BJ) relaxations and vibrations, and single points in four functionals, in PySCF (10 atoms): 141 s on 4 vCPUs (AMD EPYC).", "ωB97X-D3(BJ) relaxations and vibrations, and single points in four functionals, in PySCF, 2 runs (21 to 28 atoms): 2,489 to 3,442 s each on 8 vCPUs (AMD EPYC, Intel Xeon).", "search for a reaction's path, with the learned potential OrbMol-v2 (49 atoms): 4,854 s on 16 vCPUs (AMD EPYC).", "ωB97X-D3(BJ) saddle search and vibrations, and single points in four functionals, in PySCF, 2 runs (49 atoms): 26,511 to 53,328 s each on 32 vCPUs (AMD EPYC, Intel Xeon).", "ωB97X-D3(BJ) relaxation of a complex, its vibrations, and single points in four functionals, in PySCF, 4 runs (49 atoms): 30,311 to 53,945 s each on 32 vCPUs (AMD EPYC, Intel Xeon).", "search for a reaction's path, with the learned potential OrbMol-v2 (49 atoms): 4,124 s on 32 vCPUs (AMD EPYC)."]}